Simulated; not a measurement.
{"series": "Wet etching by HF with H₃PO₄, with 3 further water molecules: Si(OH)₃ bound to another Si through O", "what_changes": "the group that leaves", "about": "These values are gathered from the members' own records, and the series may have further members that aren't given here. A pair of members is compared in the methods that have both. The methods disagree on it if two put it in opposite orders, each by more than any stated margin, and it's otherwise too close to tell if one is within that margin. Signs are counted likewise. A percentage is null where the mean size is within the margin. Agreement between methods doesn't show that they're right.", "quantities": [{"quantity": "the free-energy barrier at 25 °C, in kJ/mol, as the largest rise from the separate reactants, their complex or an intermediate", "methods_and_checks": ["Each cluster is a free molecule, whose name gives the bond that breaks after a dash, or as atoms 1 and 2 of its SMILES, and one step's rate isn't a film's etch rate. The functionals' values are def2-TZVPD single points by PySCF 2.15.1, in SMD water unless another continuum is named, on B3LYP-D4's structures, which a learned potential proposed, and with B3LYP-D4's vibrations. Any CCSD(T) is Psi4 1.11's DLPNO, with MP2's correction to the basis limit and ωB97M-V's solvation. The separate reactants are the cluster alone, and the etchant with its waters, each at 1 mol/L but for water, which is pure. Every method's barrier is along the path whose top is the lowest found by ωB97M-V, though it may start from a minimum beside that path, and every method's highest free energy is on that same path, which needn't be the lowest by the other methods. These calculations missed their check against measurements. ωB97M-V's barriers are 13 kJ/mol (17%) off on average for molecules in water, and order 49 of 53 clearly different pairs rightly, but its differences are about as far off as the measured ones are large. Against films' etch rates it's 27 kJ/mol (30%) off for Si, Ge and their compounds, and 44 (54%) too low for metals' oxides. It orders only 24 of 35 clear pairs of films rightly, and wrongly makes nitride faster than silica in dilute HF, and Ge slower than Si in H₂O₂.", "The etchant's parts start together, and the cost of bringing them together from a dilute bath is left out."], "members": [{"member": "Si(OH)₃–OSiH₃", "note": "Associative. Its zero leaves out the coming together of HF and H₃PO₄ from a dilute bath, whose free energy is +3 kJ/mol by ωB97M-V at 1 mol/L, from three waters round each.", "ωB97M-V": 52.0, "PBE0-D3(BJ)": 49.8, "r²SCAN-D4": 43.0, "LC-ωPBE-D3(BJ)": 52.8, "ωB97M-V in C-PCM": 58.6}, {"member": "Si(OH)₃–OSi(OH)₃", "note": "Associative. Its zero leaves out the coming together of HF and H₃PO₄ from a dilute bath, whose free energy is +3 kJ/mol by ωB97M-V at 1 mol/L, from three waters round each.", "ωB97M-V": 59.7, "PBE0-D3(BJ)": 54.4, "r²SCAN-D4": 47.2, "LC-ωPBE-D3(BJ)": 61.7, "ωB97M-V in C-PCM": 64.8}], "agreement": {"margin": 4.0, "all methods": {"on_each_member's_sign": {"agree": 2, "disagree": 0}, "on_each_pair's_order": {"agree": 1, "disagree": 0}}, "PBE0-D3(BJ) against ωB97M-V": {"on_each_member's_sign": {"agree": 2, "disagree": 0}, "on_each_pair's_order": {"agree": 1, "disagree": 0}, "mean_difference": -3.75, "mean_absolute_difference_as_percent_of_the_mean_size": 6.7, "mean_absolute_difference_in_changes_between_members_as_percent_of_their_mean_size": 40.3}, "r²SCAN-D4 against ωB97M-V": {"on_each_member's_sign": {"agree": 2, "disagree": 0}, "on_each_pair's_order": {"agree": 1, "disagree": 0}, "mean_difference": -10.8, "mean_absolute_difference_as_percent_of_the_mean_size": 19.2, "mean_absolute_difference_in_changes_between_members_as_percent_of_their_mean_size": 45.5}, "LC-ωPBE-D3(BJ) against ωB97M-V": {"on_each_member's_sign": {"agree": 2, "disagree": 0}, "on_each_pair's_order": {"agree": 1, "disagree": 0}, "mean_difference": 1.4, "mean_absolute_difference_as_percent_of_the_mean_size": 2.5, "mean_absolute_difference_in_changes_between_members_as_percent_of_their_mean_size": 15.6}, "ωB97M-V in C-PCM against ωB97M-V": {"on_each_member's_sign": {"agree": 2, "disagree": 0}, "on_each_pair's_order": {"agree": 1, "disagree": 0}, "mean_difference": 5.85, "mean_absolute_difference_as_percent_of_the_mean_size": 10.5, "mean_absolute_difference_in_changes_between_members_as_percent_of_their_mean_size": 19.5}}}, {"quantity": "the path's highest free energy above the separate reactants at 25 °C, in kJ/mol", "methods_and_checks": ["Each cluster is a free molecule, whose name gives the bond that breaks after a dash, or as atoms 1 and 2 of its SMILES, and one step's rate isn't a film's etch rate. The functionals' values are def2-TZVPD single points by PySCF 2.15.1, in SMD water unless another continuum is named, on B3LYP-D4's structures, which a learned potential proposed, and with B3LYP-D4's vibrations. Any CCSD(T) is Psi4 1.11's DLPNO, with MP2's correction to the basis limit and ωB97M-V's solvation. The separate reactants are the cluster alone, and the etchant with its waters, each at 1 mol/L but for water, which is pure. Every method's barrier is along the path whose top is the lowest found by ωB97M-V, though it may start from a minimum beside that path, and every method's highest free energy is on that same path, which needn't be the lowest by the other methods. These calculations missed their check against measurements. ωB97M-V's barriers are 13 kJ/mol (17%) off on average for molecules in water, and order 49 of 53 clearly different pairs rightly, but its differences are about as far off as the measured ones are large. Against films' etch rates it's 27 kJ/mol (30%) off for Si, Ge and their compounds, and 44 (54%) too low for metals' oxides. It orders only 24 of 35 clear pairs of films rightly, and wrongly makes nitride faster than silica in dilute HF, and Ge slower than Si in H₂O₂.", "The etchant's parts start together, and the cost of bringing them together from a dilute bath is left out."], "members": [{"member": "Si(OH)₃–OSiH₃", "ωB97M-V": 52.0, "PBE0-D3(BJ)": 49.8, "r²SCAN-D4": 43.0, "LC-ωPBE-D3(BJ)": 52.8, "ωB97M-V in C-PCM": 58.6}, {"member": "Si(OH)₃–OSi(OH)₃", "ωB97M-V": 59.7, "PBE0-D3(BJ)": 54.4, "r²SCAN-D4": 47.2, "LC-ωPBE-D3(BJ)": 61.7, "ωB97M-V in C-PCM": 64.8}], "agreement": {"margin": 4.0, "all methods": {"on_each_member's_sign": {"agree": 2, "disagree": 0}, "on_each_pair's_order": {"agree": 1, "disagree": 0}}, "PBE0-D3(BJ) against ωB97M-V": {"on_each_member's_sign": {"agree": 2, "disagree": 0}, "on_each_pair's_order": {"agree": 1, "disagree": 0}, "mean_difference": -3.75, "mean_absolute_difference_as_percent_of_the_mean_size": 6.7, "mean_absolute_difference_in_changes_between_members_as_percent_of_their_mean_size": 40.3}, "r²SCAN-D4 against ωB97M-V": {"on_each_member's_sign": {"agree": 2, "disagree": 0}, "on_each_pair's_order": {"agree": 1, "disagree": 0}, "mean_difference": -10.8, "mean_absolute_difference_as_percent_of_the_mean_size": 19.2, "mean_absolute_difference_in_changes_between_members_as_percent_of_their_mean_size": 45.5}, "LC-ωPBE-D3(BJ) against ωB97M-V": {"on_each_member's_sign": {"agree": 2, "disagree": 0}, "on_each_pair's_order": {"agree": 1, "disagree": 0}, "mean_difference": 1.4, "mean_absolute_difference_as_percent_of_the_mean_size": 2.5, "mean_absolute_difference_in_changes_between_members_as_percent_of_their_mean_size": 15.6}, "ωB97M-V in C-PCM against ωB97M-V": {"on_each_member's_sign": {"agree": 2, "disagree": 0}, "on_each_pair's_order": {"agree": 1, "disagree": 0}, "mean_difference": 5.85, "mean_absolute_difference_as_percent_of_the_mean_size": 10.5, "mean_absolute_difference_in_changes_between_members_as_percent_of_their_mean_size": 19.5}}}]}